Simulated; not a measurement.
{"property": "nucleation of a metal on a surface: a small cluster, flat against heaped", "metal": "Bi", "atoms": 4, "substrate": "Ru(0001), with a quarter layer of O in hcp hollows (2×2)", "series": ["Bi clusters on Ru(0001), with a quarter layer of O in hcp hollows (2×2), by the number of atoms", "Clusters of 4 atoms on Ru(0001), with a quarter layer of O in hcp hollows (2×2), by the metal", "Clusters of 4 Bi atoms, by the substrate"], "slab": "The slab was cut from the bulk crystal, with 4 atomic layers. The lowest 2 are held at the bulk's places. Its cell has 68 atoms.", "method": "Plane-wave PAW DFT, with a dipole correction, a 3×3 k-mesh and 0.15 eV of Gaussian smearing, from which the energies are extrapolated to none. r²SCAN+rVV10 (cutoff 570 eV) chose the structures. RPBE (510 eV) and PBEsol (510 eV) relaxed those again wherever they give a value, with no wider search. All are on r²SCAN+rVV10's lattice. In the DFT code each final energy had a search for lower electronic states with collinear spins, which doesn't try every magnetic order. There is no spin–orbit, zero-point or thermal term, and no vibrations were calculated. The free atom is in each method's lowest state, which needn't be the real atom's.", "search": "The learned potentials PET-MAD-S v1.6.0 and PET-OMat-S v1.0.0 (with D3) and a third one relaxed 490 random, grown and altered starts, and any that split or came within 4.3 Å of its periodic image was dropped. r²SCAN+rVV10 at 450 eV on a 2×2 k-mesh shifted off Γ began to relax 15 of their low structures, and went on with 6, of which 3 had the full settings. A potential also chose some of the relaxations' steps, but every structure here ends on DFT's own forces (at most 0.06 eV/Å, or 0.08 in the other relaxed methods).", "definitions": "A cluster is heaped if an atom sits on top of others, or stands over 1.2 Å above one and clearly further from the slab, so an upright one counts. Any other is called flat, and can be tilted, puckered or even three-dimensional. Either may be a saddle. One under which a bond of the slab has parted counts apart, as reacted. Reactions, alloying and defects weren't searched for. But for their difference, the energies are of the lower of flat and heaped, and a positive binding is a gain.", "known_errors": "This method missed our own marks against measurements. In r²SCAN+rVV10, dimers' binding on metals had a median error of 47% (0.09 eV; always guessing the measured median gives 34%), too strong in 6 of 14, with the right sign in 10 of 11 changes over 0.1 eV. Lone atoms' binding, nearly all on metals, had a median error of 26% (0.53 eV; always guessing the measured median gives 15%), too strong in 21 of 26, with the right sign in 48 of 62 changes over 0.1 eV. Whether the flat cluster of six is the lower gave the observed wetting in 50 of 59 pairs, and wrongly said 'wets' in 9 and 'does not wet' in 0, while guessing that metals alone are wetted gets 50. No nitride, silica or passivated face was among these. A search of twice the effort from another seed, on 25 random pairs of this sort, ended over 0.1 eV lower for 8 of 129 structures and as much higher for 1 (by at most 1.2 eV, or 11% of that one's binding against free atoms). It found 6 forms that the first hadn't, and missed 3. With a denser mesh (and a metal one layer thicker) or a wider sheet, the binding per atom of 12 clusters of four against free atoms moved by at most 0.09 eV (2%). Heaped less flat moved by at most 0.11 eV (10% of its mean size), but for one case whose new search missed the lowest heap, by 2.0 eV.", "doubts": ["Some of these results are doubtful; see the notes after them."], "energies_eV": {"heaped less flat, for the whole cluster (positive if flat is lower)": {"r²SCAN+rVV10": 2.0, "RPBE": 1.57, "PBEsol": 1.89}, "binding per atom, against lone adatoms": {"r²SCAN+rVV10": -0.19, "RPBE": -0.24, "PBEsol": -0.2}, "binding of the last atom, against a lone adatom": {"r²SCAN+rVV10": -0.67, "RPBE": -0.65, "PBEsol": -0.73}, "binding per atom, against free atoms": {"r²SCAN+rVV10": 3.53, "RPBE": 2.76, "PBEsol": 3.86}, "binding against two clusters, of 2 and 2 atoms": {"r²SCAN+rVV10": -0.29, "RPBE": -0.39, "PBEsol": -0.41}}, "agreement_on_the_sign": {"heaped less flat, for the whole cluster (positive if flat is lower)": "all 3 methods agree", "binding per atom, against lone adatoms": "all 3 methods agree"}, "structures_in_r²SCAN+rVV10": {"surface_cell_ang": [[10.79, 0.0], [-5.39, 9.34]], "flat": {"shape": "planar", "raised_atoms": 0, "distances_between_neighbours_ang": [3.19, 3.19, 3.19], "each_atom's_nearest_in_the_slab_ang": ["Ru 2.75, Ru 2.77, Ru 2.77", "Ru 2.75, Ru 2.77, Ru 2.77", "Ru 2.75, Ru 2.77, Ru 2.77", "Ru 2.63"], "heights_over_the_clean_slab's_highest_atom_but_H_ang": [1.22, 1.22, 1.22, 1.41], "largest_move_of_a_slab_atom_but_H_ang": 0.12, "bader_charge_e": 0.95, "atoms'_Hirshfeld_moments_muB": [0.0, 0.0, 0.0, 0.0], "moment_of_the_cell_muB": 0.0, "work_function_eV": 4.24, "binding_within_the_cluster_lifted_off_and_frozen_eV": 3.58, "binding_of_that_frozen_cluster_to_the_slab_eV": 10.55, "distance_to_its_periodic_image_ang": 5.3, "atoms_from_its_middle_ang": ["Bi -2.76 1.59 -0.05", "Bi 0.00 -3.18 -0.05", "Bi 2.76 1.59 -0.05", "Bi 0.00 0.00 0.14"], "nearest_slab_atoms_ang": ["Ru 0.00 0.00 -2.49", "Ru 0.00 -4.61 -2.39", "Ru -3.99 2.31 -2.39", "Ru 3.99 2.30 -2.39", "Ru 1.30 -2.37 -2.36", "Ru 2.70 0.06 -2.36", "Ru -2.70 0.06 -2.36", "Ru -1.40 2.31 -2.36", "Ru -1.30 -2.37 -2.36", "Ru 1.40 2.31 -2.36", "O -5.39 3.11 -1.24"]}, "heaped": {"shape": "three-dimensional", "raised_atoms": 1, "distances_between_neighbours_ang": [3.01, 3.12, 3.12], "each_atom's_nearest_in_the_slab_ang": ["Ru 2.76, Ru 2.90, Ru 2.91, O 2.95, O 3.01", "O 2.81", "Ru 2.76, Ru 2.89, Ru 2.91, O 3.01", "Ru 2.74, Ru 2.74, Ru 2.87"], "heights_over_the_clean_slab's_highest_atom_but_H_ang": [1.24, 2.71, 1.24, 1.21], "largest_move_of_a_slab_atom_but_H_ang": 0.12, "bader_charge_e": 0.89, "atoms'_Hirshfeld_moments_muB": [0.0, 0.0, 0.0, 0.0], "moment_of_the_cell_muB": 0.0, "work_function_eV": 4.44, "binding_within_the_cluster_lifted_off_and_frozen_eV": 4.41, "binding_of_that_frozen_cluster_to_the_slab_eV": 7.73, "distance_to_its_periodic_image_ang": 5.3, "atoms_from_its_middle_ang": ["Bi 2.72 -0.86 -0.36", "Bi 0.00 -0.45 1.11", "Bi -2.72 -0.86 -0.36", "Bi 0.00 2.16 -0.39"], "nearest_slab_atoms_ang": ["Ru 1.33 2.77 -2.70", "Ru -1.34 2.77 -2.70", "Ru 2.70 0.46 -2.78", "Ru -2.70 0.46 -2.78", "O 0.00 -1.15 -1.62", "Ru 0.00 0.54 -2.75", "Ru -1.43 -1.93 -2.71", "Ru 1.42 -1.93 -2.71", "Ru 3.99 -1.95 -2.73", "Ru -3.99 -1.95 -2.74", "O 5.39 -1.08 -1.60", "O -2.79 3.63 -1.57", "O 2.79 3.63 -1.57"]}}, "lone_adatom": {"binding_against_the_free_atom_eV": {"r²SCAN+rVV10": 3.73, "RPBE": 3.01, "PBEsol": 4.06}, "in_r²SCAN+rVV10": {"each_atom's_nearest_in_the_slab_ang": ["Ru 2.71, Ru 2.71, Ru 2.71"], "heights_over_the_clean_slab's_highest_atom_but_H_ang": [1.15], "largest_move_of_a_slab_atom_but_H_ang": 0.11, "bader_charge_e": 0.38, "atoms'_Hirshfeld_moments_muB": [0.0], "moment_of_the_cell_muB": 0.0, "work_function_eV": 4.83}}, "free_atom's_unpaired_electrons": {"r²SCAN+rVV10": 3.0, "RPBE": 3.0, "PBEsol": 3.0}, "clean_slab_in_r²SCAN+rVV10": {"work_function_eV": 5.3}, "other_runs": "Those of the lone adatom, the clean slab and the other references are in this pair's record of two atoms, and each smaller cluster's in its own.", "notes_on_the_results": {"doubts": ["With 4 Bi a learned potential gave a lower structure that came too near its periodic image, such as an endless chain, so a larger cell may hold a lower and longer shape.", "The clean slab is magnetic in r²SCAN+rVV10, which may be an artefact, and the energies there include whatever of that magnetism the metal quenches."]}, "run_times": ["relaxations with a learned potential, and not DFT, 5 runs (72 atoms): 1 to 16 s each on one shared H100.", "search for a cluster's structures on the learned potential PET-MAD-S v1.6.0 (72 atoms): 543 s on 8 vCPUs (AMD EPYC).", "search for a cluster's structures on the learned potential PET-OMat-S v1.0.0 (72 atoms): 373 s on 8 vCPUs (AMD EPYC).", "r²SCAN+rVV10 points of a first look at a cluster, in the DFT code, 6 runs (72 atoms): 131 to 393 s each on 8 vCPUs (AMD EPYC 9755, Intel Xeon).", "r²SCAN+rVV10 points of a first look at a cluster (first steps chosen on PET-MAD-S v1.6.0, corrected to them), in the DFT code, 3 runs (72 atoms): 104 to 232 s each on 8 vCPUs (AMD EPYC 9755, Intel Xeon).", "r²SCAN+rVV10 points of a first look at a cluster (first steps chosen on PET-OMat-S v1.0.0, corrected to them), in the DFT code, 6 runs (72 atoms): 119 to 390 s each on 8 vCPUs (AMD EPYC 9755, Intel Xeon).", "r²SCAN+rVV10 points that relax a cluster, with the search for lower states (first steps chosen on PET-MAD-S v1.6.0, corrected to them), in the DFT code (72 atoms): 4,660 s on 16 vCPUs (AMD EPYC 9755).", "r²SCAN+rVV10 points that relax a cluster, with the search for lower states, in the DFT code (72 atoms): 3,991 s on 16 vCPUs (AMD EPYC).", "r²SCAN+rVV10 points that relax a cluster, with the search for lower states (first steps chosen on PET-OMat-S v1.0.0, corrected to them), in the DFT code (72 atoms): 5,909 s on 16 vCPUs (Intel Xeon).", "RPBE points that relax a cluster, with the search for lower states (first steps chosen on PET-MAD-S v1.6.0, corrected to them), in the DFT code (72 atoms): 1,058 s on 16 vCPUs (Intel Xeon).", "PBEsol points that relax a cluster, with the search for lower states (first steps chosen on PET-MAD-S v1.6.0, corrected to them), in the DFT code (72 atoms): 262 s on 16 vCPUs (AMD EPYC).", "r²SCAN+rVV10 single points of a cluster lifted off its slab, with the search for lower states, in the DFT code, 2 runs (4 atoms): 369 to 464 s each on 8 vCPUs (AMD EPYC 9755, Intel Xeon).", "RPBE points that relax a cluster, with the search for lower states, in the DFT code (72 atoms): 745 s on 16 vCPUs (AMD EPYC 9755).", "PBEsol points that relax a cluster, with the search for lower states, in the DFT code (72 atoms): 336 s on 16 vCPUs (AMD EPYC)."]}